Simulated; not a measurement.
{"title": "Diffusion of Cl through Ti₂AlC, as an interstitial", "series": ["Cl in conducting carbides, between the sites", "Light impurities in Ti₂AlC, between the sites"], "method": "Plane-wave PAW DFT in VASP 6.6.1, in a neutral periodic cell of the ideal crystal, of fixed size, with no spin–orbit coupling. The supercells have no spin, though PBEsol tested the guest's main structures for a moment. The learned potentials PET-OMat-S 1.0 and PET-MAD-S 1.6 proposed structures and shaped the optimiser's steps, and give none of the values. r²SCAN relaxed them with quicker settings: a coarse 2×2×2 k-mesh, a smearing of 0.2 eV, a cutoff of 400 eV, and softer PAW datasets, some with fewer semicore shells. Those also gave the guest's force constants, by central differences with the host held still. Its final energies are single points at 500 eV, with the recommended or harder datasets, on a 5×5×4 mesh in the coarse mesh's density (Harris's energy), extrapolated from a smearing of 0.1 eV to none. For those each structure was given any symmetry that it had within 0.1 Å, and stretched to those datasets' lattice, which was relaxed at 800 eV. r²SCAN+rVV10, PBEsol and RPBE gave single points at those structures on the coarse mesh, stretched to each one's own lattice (for r²SCAN+rVV10 only to first order, by the pressure), and take r²SCAN's correction for the mesh and its force constants. Each relaxed its own gases and elements.", "search": "Between them the potentials found 35 forms and tried 104 paths. r²SCAN's runs on those that could matter numbered 69 for single points, 3 for relaxations and 12 for searches for saddles. Each new saddle that converged was followed down to its ends. Twenty random cases were searched again, harder and from another seed but with the same potentials. They gave no path that was over 0.02 eV (1%) lower. The guest may push out a host atom that stays near, but the crystal has no other defect. In a real film, grain boundaries are often much faster than the lattice.", "definitions": "A migration barrier is the highest saddle of the lowest path found on which the guest can travel without end in those directions, over its lowest form. Directions are on the conventional cell's three axes. The diffusivity is a lone interstitial's, from harmonic transition-state theory for each hop found, summed over the crystal's network of them. It counts only the guest's own vibrations, and leaves out the host's, tunnelling, recrossing, expansion, melting and changes of phase. The theory fails where a barrier is under a few kT, and an error of 0.1 eV is 0.75 decades at 400 °C. The activation energy and D₀ are those of the tangent to ln D against 1/kT. The permeability is the interstitials' steady flux times a film's thickness, with 1 bar of each named gas on one side and no guest on the other. It assumes a dilute solution, surfaces in equilibrium with the gases, and that no compound of the guest forms, so under a reactive gas it's only a coefficient, to be scaled down to the guest's real activity. A relaxation volume is the defect's swelling of the crystal at a fixed shape: the rise in the cell's pressure times its volume, over the bulk modulus for an even scaling of the perfect crystal. A free crystal's can differ much where the crystal is anisotropic or its atoms shift under pressure, and a small one even in sign. The strain energy is roughly what the even swelling would release, and hasn't been taken off.", "known_errors": "We found no sound measurement for this sort of guest and host, so these values are unchecked. In tests, a still finer mesh moved barriers by up to 0.04 eV (3%) in eight cases, harder datasets at 600 eV by up to 0.01 eV (1%) in six, and a self-consistent density by as much in five. The fine mesh's own correction can be 0.2 eV (about 10%), so the path that the coarse one chose may not be quite the lowest. The cell's size wasn't tested. Relaxation volumes come from the coarse mesh, and were up to 12% off for five interstitials, and probably about 20% for copper's vacancy, though one doubtful test gave 50%. A hop that seemed to lie well under the highest had only one single point, which can miss its top.", "host": {"name": "Ti₂AlC", "structure": "layered MAX phase", "space_group": "P6_3/mmc (194)", "r²SCAN lattice constants, Å": [3.057, 3.057, 13.713], "r²SCAN bulk modulus, under a uniform stretch with no relaxation, GPa": 170, "supercell": "128 sites, about 12 Å or more from their images", "formation energy, eV per atom": {"r²SCAN": -0.82, "r²SCAN+rVV10": -0.82, "PBEsol": -0.76, "RPBE": -0.73}, "r²SCAN mean Bader charges, e": {"Ti": 1.42, "Al": -0.82, "C": -2.02}}, "traps": "In r²SCAN, the Al vacancy binds this guest by 3.65 eV. In r²SCAN, the C vacancy binds this guest by 2.43 eV. In r²SCAN, the Ti vacancy binds this guest by 3.65 eV. That vacancy isn't a plain one: when alone a host atom takes another element's site, and with the guest a host atom takes another element's site. With vacancies in equilibrium, r²SCAN has at most about 10^-5 of the guests as interstitials at 400 °C. So a measured diffusivity would be that much lower, unless the guest moves faster with vacancies, which wasn't calculated. Such traps lower the effective diffusivity, but not the steady permeation by interstitials.", "values": {"migration barrier within the (0 0 1) plane, eV": {"static": {"r²SCAN": 1.12, "r²SCAN+rVV10": 1.13, "PBEsol": 1.02, "RPBE": 1.02}, "with zero-point energies": {"r²SCAN": 1.1, "r²SCAN+rVV10": 1.11, "PBEsol": 1.0, "RPBE": 1.0}}, "migration barrier in all three dimensions, eV": {"static": {"r²SCAN": 5.04, "r²SCAN+rVV10": 5.09, "PBEsol": 4.59, "RPBE": 4.51}, "with zero-point energies": {"r²SCAN": 5.04, "r²SCAN+rVV10": 5.09, "PBEsol": 4.59, "RPBE": 4.51}}, "agreement": "r²SCAN, r²SCAN+rVV10, PBEsol and RPBE put the lowest static barrier from 1.02 to 1.13 eV, a spread of 10% of r²SCAN's value.", "diffusivity in the fastest direction": {"direction, in r²SCAN at 400 °C": "within the (0 0 1) plane", "log₁₀ D, with D in m²/s": {"100 °C": {"r²SCAN": -21.1, "r²SCAN+rVV10": -21.2, "PBEsol": -19.5, "RPBE": -19.7}, "400 °C": {"r²SCAN": -14.2, "r²SCAN+rVV10": -14.2, "PBEsol": -13.2, "RPBE": -13.4}, "800 °C": {"r²SCAN": -11.0, "r²SCAN+rVV10": -11.0, "PBEsol": -10.3, "RPBE": -10.4}}, "activation energy at 400 °C, eV": {"r²SCAN": 1.16, "r²SCAN+rVV10": 1.16, "PBEsol": 1.04, "RPBE": 1.05}, "log₁₀ D₀ at 400 °C, with D₀ in m²/s": {"r²SCAN": -5.5, "r²SCAN+rVV10": -5.5, "PBEsol": -5.5, "RPBE": -5.5}}, "diffusivity in the slowest direction": {"direction, in r²SCAN at 400 °C": "along [0 0 1]", "log₁₀ D, with D in m²/s": {"100 °C": {"r²SCAN": -74.2, "r²SCAN+rVV10": -74.9, "PBEsol": -68.1, "RPBE": -67.0}, "400 °C": {"r²SCAN": -43.9, "r²SCAN+rVV10": -44.2, "PBEsol": -40.5, "RPBE": -39.8}, "800 °C": {"r²SCAN": -29.8, "r²SCAN+rVV10": -30.0, "PBEsol": -27.7, "RPBE": -27.3}}, "activation energy at 400 °C, eV": {"r²SCAN": 5.05, "r²SCAN+rVV10": 5.09, "PBEsol": 4.59, "RPBE": 4.51}, "log₁₀ D₀ at 400 °C, with D₀ in m²/s": {"r²SCAN": -6.1, "r²SCAN+rVV10": -6.1, "PBEsol": -6.1, "RPBE": -6.1}}, "log₁₀ of the permeability in the fastest direction, in atoms m⁻¹ s⁻¹": {"under Cl₂": {"100 °C": {"r²SCAN": -7.5, "r²SCAN+rVV10": -5.2, "PBEsol": -4.1, "RPBE": -12.3}, "400 °C": {"r²SCAN": 3.9, "r²SCAN+rVV10": 5.2, "PBEsol": 5.8, "RPBE": 1.2}, "800 °C": {"r²SCAN": 9.2, "r²SCAN+rVV10": 10.1, "PBEsol": 10.5, "RPBE": 7.6}}, "under HCl and H₂": {"100 °C": {"r²SCAN": -20.8, "r²SCAN+rVV10": -18.4, "PBEsol": -16.9, "RPBE": -24.8}, "400 °C": {"r²SCAN": -3.7, "r²SCAN+rVV10": -2.4, "PBEsol": -1.5, "RPBE": -5.9}, "800 °C": {"r²SCAN": 4.4, "r²SCAN+rVV10": 5.2, "PBEsol": 5.8, "RPBE": 3.0}}}}, "the lowest form, in r²SCAN": {"form": "The guest lies 1.76 Å from the nearest site, which is one of Al.", "guest's nearest atoms' distances, Å": {"Ti": [2.29, 2.29], "Al": [2.39, 2.39, 2.39]}, "guest's Bader charge, e": -1.28, "guest's Bader volume, Å³": 19.8, "quanta of the guest's vibrations, meV": [28, 28, 47], "relaxation volume, Å³": 10.6, "strain energy of the fixed cell, eV": 0.03, "atoms around the guest (x y z from it, Å)": "Ti 0.00 0.00 2.29; Ti 0.00 0.00 -2.29; Al -2.07 -1.19 0.00; Al 2.07 -1.19 0.00; Al 0.00 2.39 0.00; Al 0.00 -3.54 0.00; Al -3.07 1.77 0.00; Al 3.07 1.77 0.00"}, "the highest saddle for travel within the (0 0 1) plane, in r²SCAN": {"on a hop in which": "the guest moves 1.84 Å and an atom of Al moves 1.12 Å", "form": "The guest lies 1.74 Å from the nearest site, which is one of Al. Sites with no atom of their own within 0.7 Å: Al (1.7 Å from the guest), Al (1.9 Å from the guest). An atom of Al (2.4 Å from the guest) lies off the sites, or shares one. An atom of Al (2.5 Å from the guest) lies off the sites, or shares one.", "guest's nearest atoms' distances, Å": {"Al": [2.43, 2.44, 2.52], "Ti": [2.46, 2.47, 2.55], "C": [2.95]}, "guest's Bader charge, e": -1.26, "guest's Bader volume, Å³": 20.0, "quanta of the guest's vibrations, meV": [22, 23, 28], "relaxation volume, Å³": 10.7, "strain energy of the fixed cell, eV": 0.03, "atoms around the guest (x y z from it, Å)": "Al 2.17 0.96 -0.54; Al -0.65 -2.28 -0.55; Ti -1.54 -0.78 1.76; Ti 1.55 -0.78 1.76; Al -1.73 1.75 -0.55; Ti 0.02 1.87 1.73; C 0.01 0.10 2.94; Ti -1.56 -0.77 -2.79; Ti 1.55 -0.80 -2.79; Ti 0.03 1.91 -2.79"}, "the highest saddle for travel in all three dimensions, in r²SCAN": {"on a hop in which": "the guest moves 2.32 Å", "form": "The guest lies 1.82 Å from the nearest site, which is one of C. Site with no atom of its own within 0.7 Å: C (1.8 Å from the guest). An atom of C (4.0 Å from the guest) lies off the sites, or shares one.", "guest's nearest atoms' distances, Å": {"Ti": [2.18, 2.18, 2.18], "Al": [2.65, 2.65, 2.65]}, "guest's Bader charge, e": -1.29, "guest's Bader volume, Å³": 18.7, "quanta of the guest's vibrations across the path, meV": [50, 50], "relaxation volume, Å³": 15.3, "strain energy of the fixed cell, eV": 0.07, "atoms around the guest (x y z from it, Å)": "Ti 1.82 1.05 0.57; Ti 0.00 -2.10 0.57; Ti -1.82 1.05 0.57; Al 1.77 -1.02 -1.69; Al 0.00 2.04 -1.69; Al -1.77 -1.02 -1.69; Ti 1.58 -0.91 3.03; Ti 0.00 1.83 3.03"}, "path": {"about": "These hops can be repeated without end, with any steps between forms that differ by under 0.35 Å, which are taken to have no barrier and aren't listed. Energies here are r²SCAN's with the quicker settings, which can be 0.1 eV or more off, over form A, which is the lowest. A form with no energy wasn't fully relaxed in DFT, and its shape may be a learned potential's.", "forms": {"A": {"energy, eV": 0.0, "form": "The guest lies 1.76 Å from the nearest site, which is one of Al.", "guest's nearest atoms' distances, Å": {"Ti": [2.29, 2.29], "Al": [2.39, 2.39, 2.39]}}, "B": {"energy, eV": 1.14, "form": "The guest lies 1.84 Å from the nearest site, which is one of Al. Sites with no atom of their own within 0.7 Å: Al (1.8 Å from the guest), Al (1.8 Å from the guest), Al (1.8 Å from the guest). An atom of Al (2.5 Å from the guest) lies off the sites, or shares one. An atom of Al (2.5 Å from the guest) lies off the sites, or shares one. An atom of Al (2.5 Å from the guest) lies off the sites, or shares one.", "guest's nearest atoms' distances, Å": {"Al": [2.47, 2.47, 2.47], "Ti": [2.49, 2.49, 2.49], "C": [2.94]}}}, "hops": [{"from": "A", "to": "B", "in which": "the guest moves 1.84 Å and an atom of Al moves 1.12 Å", "top, eV": 1.15}, {"from": "B", "to": "A", "in which": "the guest moves 1.84 Å and an atom of Al moves 1.12 Å", "top, eV": 1.15}]}, "notes_on_the_results": {"doubts": ["At a limiting saddle it's mostly the host's atoms that move, so its prefactor assumes a quantum of 20 meV for them."]}, "run_times": ["a perfect crystal, relaxed in r²SCAN in VASP, 5 runs (1 to 8 atoms): 50 to 968 s each on 32 vCPUs (AMD EPYC).", "a perfect crystal, relaxed in PBEsol in VASP, 4 runs (1 to 8 atoms): 27 to 442 s each on 32 vCPUs (AMD EPYC).", "a perfect crystal, relaxed in RPBE in VASP, 4 runs (1 to 8 atoms): 27 to 431 s each on 32 vCPUs (AMD EPYC, Intel Xeon).", "a perfect crystal, relaxed in r²SCAN+rVV10 in VASP, 4 runs (1 to 8 atoms): 52 to 837 s each on 32 vCPUs (AMD EPYC).", "a reference gas, relaxed in r²SCAN in VASP, with its vibrations, 3 runs (2 atoms): 197 to 272 s each on 16 vCPUs (AMD EPYC).", "a reference gas, relaxed in PBEsol in VASP, with its vibrations, 3 runs (2 atoms): 118 to 195 s each on 16 vCPUs (AMD EPYC).", "a reference gas, relaxed in RPBE in VASP, with its vibrations, 3 runs (2 atoms): 90 to 118 s each on 16 vCPUs (AMD EPYC).", "a reference gas, relaxed in r²SCAN+rVV10 in VASP, with its vibrations, 3 runs (2 atoms): 550 to 918 s each on 16 vCPUs (AMD EPYC).", "single points in r²SCAN and r²SCAN+rVV10 in VASP, with Bader charges by critic2, and r²SCAN's levels on the fine mesh, 6 runs (128 to 129 atoms): 2,529 to 11,364 s each on 32 vCPUs (AMD EPYC).", "a PBEsol single point in VASP, on the coarse mesh, 6 runs (128 to 129 atoms): 860 to 1,529 s each on 16 vCPUs (AMD EPYC, Intel Xeon).", "a RPBE single point in VASP, on the coarse mesh, 6 runs (128 to 129 atoms): 1,043 to 1,309 s each on 16 vCPUs (AMD EPYC, Intel Xeon).", "a search for forms and paths with the learned potential PET-OMat-S 1.0, which only proposes structures (129 atoms): 1,038 s on 8 vCPUs (AMD EPYC).", "a search for forms and paths with the learned potential PET-MAD-S 1.6, which only proposes structures (129 atoms): 1,333 s on 8 vCPUs (AMD EPYC).", "the choice of the next runs, with any further paths from the learned potential PET-OMat-S 1.0, 15 runs: 3 to 611 s each on 4 vCPUs (AMD EPYC, Intel Xeon).", "a r²SCAN single point in VASP, to screen a proposed structure, 69 runs (129 atoms): 547 to 1,710 s each on 16 vCPUs (AMD EPYC, Intel Xeon).", "a r²SCAN relaxation in VASP, with the guest's force constants, 3 runs (129 atoms): 2,121 to 5,171 s each on 32 vCPUs (AMD EPYC).", "a r²SCAN search for a saddle in VASP, with the guest's force constants and a descent to its ends, 10 runs (129 atoms): 1,049 to 11,922 s each on 32 vCPUs (AMD EPYC, Intel Xeon).", "a r²SCAN search for a saddle in VASP, from an elastic band, with the guest's force constants and a descent to its ends, 2 runs (129 atoms): 7,003 to 10,896 s each on 32 vCPUs (AMD EPYC, Intel Xeon).", "PBEsol single points in VASP, with and without spin, 2 runs (129 atoms): 1,697 to 2,420 s each on 16 vCPUs (AMD EPYC)."]}